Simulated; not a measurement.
{"formula": "Ca2PdGe", "space_group": "Amm2", "property": "plasma frequency and Fermi velocity", "method": {"name": "r²SCAN", "program": "The DFT code and BoltzTraP2 26.3.1", "known_error": "In our tests on 28 metals, its plasma frequencies missed the measured ones by 13% in the median and were mostly too high, most of all in the magnets Fe and FeSn, at 1.7 and 2.6 times the measured."}, "notes": ["BoltzTraP2 interpolated the bands from 2240 irreducible k-points. The sums over the Fermi surface are at 300 K, without spin–orbit coupling. The plasma frequency is Drude's, unscreened. All electrons are taken to have one mean free path λ, which isn't calculated. Correlations that make electrons heavier are left out."], "values": {"plasma_frequency_eV": 3.49, "rms_fermi_velocity_1e5_m_per_s": 4.6, "resistivity_times_mean_free_path_1e-16_ohm_m2": 20.5, "lowest_plasma_frequency_eV": 2.03, "highest_plasma_frequency_eV": 5.11, "resistivity_times_mean_free_path_along_best_axis_1e-16_ohm_m2": 10.5, "resistivity_times_mean_free_path_along_worst_axis_1e-16_ohm_m2": 55.0}, "structure": {"cell": {"a": 4.481, "b": 4.489, "c": 10}, "sites": [["Ca", "2a", 0, 0, 0], ["Ca", "2b", 0.5, 0, 0.2882], ["Pd", "2a", 0, 0, 0.6982], ["Ge", "2b", 0.5, 0, 0.5923]], "relaxed_in": "r²SCAN", "starting_structure": "a guess, made by putting other elements into a known structure and scaling its cell"}, "ground_state": {"method": "r²SCAN", "program": "dft", "energy_above_hull_meV_per_atom": 79, "magnetic_order": "none"}, "notes_on_the_results": {"notes": ["The plasma frequency is 5.11 eV along a, 2.53 along b and 2.03 along c, with a root mean square of 3.49. On their own k-mesh, these sums have 0.56 states per eV and atom at the Fermi level.", "The resistivity times λ is 10.5 × 10⁻¹⁶ Ω m² along a, 29.8 along b and 55.0 along c, with a harmonic mean of 20.5."]}, "run_times": {"this_property": ["r²SCAN single point with band energies, 5 runs (4 atoms, 432 k-points): from 14 s (bands at 347 k-points) to 18 s (bands at 320 k-points) on 4 vCPUs (AMD EPYC), summing to 80 s.", "r²SCAN single point with band energies, 2 runs (4 atoms, 432 k-points): 11 s (bands at 808 k-points) and 20 s (bands at 2,240 k-points) on 16 vCPUs (Intel Xeon).", "BoltzTraP2, band interpolation and Boltzmann transport, 4 runs (4 atoms, 4 bands): from 5 s (150 irreducible k-points) to 28 s (2,240 irreducible k-points) on 4 vCPUs (Intel Xeon), summing to 46 s.", "Together these used 17 vCPU-minutes."]}}